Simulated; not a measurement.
{"formula": "BaSbF7", "space_group": "P-1", "property": "orbital make-up of the electronic states", "method": {"name": "r²SCAN, with Löwdin's projections of the states", "program": "our DFT code", "known_error": "In our tests on 61 crystals, our DFT code and VASP agreed within 0.05 eV on a centre and 1 point on a share nine times in ten, but another choice of orbitals often changes a share by 10 to 60% of itself, and typically moves a centre by 0.1 eV, or by 0.3 for an early metal's d and 0.7 for a metal's p."}, "notes": ["Our DFT code projects the states on free atoms' orbitals, made orthogonal by Löwdin's method, and our own script averages over energy, so counts and shares are approximate.", "A shell's centre is the mean energy of the middle 80% of its filled states, over all its element's atoms, and its marks are the means around their 10% and 90% points. Its count includes its share of the bonds, so a formally empty shell has one too.", "What a shell has below the lowest energy that is counted, as in the 2s bands of N, O and F, is left out, so its count can be short.", "Energies are from the valence-band top, and states are counted down to −12 eV, or −17 for Ba 5p and Sb 5s. A shell may have gaps between its marks, so its centre is a mean and needn't be a level. Weight in a distant band can pull a mark far out, and the centre too.", "The shares of the highest filled and the lowest empty state are means over any states that are degenerate with them. Those within 0.3 eV can differ, since a flatter band nearby can outweigh that state.", "The rest of the states lies in shells that aren't named, such as most elements' outer s, or in no orbital, as between the atoms. Most metals' empty p shells aren't projected on, so their neighbours' counts and shares take in part of that weight.", "The empty d shell of Ba is projected on for the shares, and not for the counts.", "The d shell of Ba is wide enough to take in part of the neighbours' states, so its weight in the filled states can be too high.", "These states are calculated without spin–orbit coupling, which would split Ba 5p and Sb 5p.", "The remaining notes are on the crystal's structure and ground state.", "The gap of a halide in r²SCAN is typically 25 to 35% too narrow, by our tests."], "structure": {"cell": {"a": 4.814, "b": 7.635, "c": 7.823, "alpha": 107.24, "beta": 102.82, "gamma": 90.29}, "sites": [["Ba", "2i", 0.1641, 0.3441, 0.2804], ["Sb", "2i", 0.3541, 0.1822, 0.7834], ["F", "2i", 0.0667, 0.0553, 0.8434], ["F", "2i", 0.1143, 0.1814, 0.5569], ["F", "2i", 0.2111, 0.4054, 0.9062], ["F", "2i", 0.2892, 0.5657, 0.6055], ["F", "2i", 0.3516, 0.6897, 0.2654], ["F", "2i", 0.4107, 0.8027, 0.9815], ["F", "2i", 0.4892, 0.9537, 0.6758]], "relaxed_in": "r²SCAN", "starting_structure": "a guess, made by putting other elements into another crystal's structure, and relaxing or resizing it with learned potentials"}, "values": {"filled_shells": {"Ba 5p": {"electrons_per_atom": 5.9, "centre_eV": -9.03, "lower_mark_eV": -9.3, "upper_mark_eV": -7.8}, "Sb 5s": {"electrons_per_atom": 0.6, "centre_eV": -8.34, "lower_mark_eV": -9.0, "upper_mark_eV": -8.2}, "Sb 5p": {"electrons_per_atom": 0.8, "centre_eV": -5.32, "lower_mark_eV": -5.5, "upper_mark_eV": -4.2}, "F 2p": {"electrons_per_atom": 5.6, "centre_eV": -2.92, "lower_mark_eV": -5.4, "upper_mark_eV": -0.9}}, "shares_within_0.3_eV_of_the_valence_band_top_percent": {"F 2p": 95, "Ba 5d": 1, "the rest": 3}, "shares_within_0.3_eV_of_the_conduction_band_bottom_percent": {"Sb 5s": 41, "F 2p": 31, "Ba 5d": 2, "the rest": 26}, "shares_of_the_highest_filled_state_percent": {"F 2p": 93, "Ba 5d": 2, "the rest": 4}, "shares_of_the_lowest_empty_state_percent": {"Sb 5s": 38, "F 2p": 28, "Ba 5d": 2, "the rest": 32}}, "ground_state": {"method": "r²SCAN", "program": "our DFT code", "energy_above_hull_meV_per_atom": 0, "magnetic_order": "none"}, "notes_on_the_results": {"notes": ["The highest energy at which Ba 5p holds most of the states is −8.66 eV, and the next band begins 0.20 eV above that."]}, "run_times": {"this_property": ["Our DFT code, r²SCAN single point with density of states, 2 runs (18 atoms, 96 k-points, 768-point k-mesh for the density of states): 48 to 59 s each on 16 vCPUs (AMD EPYC).", "Of these, the runs added for the analysis of the shells (methods run: r²SCAN) used 13 vCPU-minutes.", "Of these, the runs added for the analysis of the band edges (methods run: r²SCAN) used 16 vCPU-minutes.", "A calculation may also rest on runs that weren't added for it."]}}